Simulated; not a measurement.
{"material": "Pnma PtSi(011) on I4/mmm Bi₂O₂Te(112)", "family": "metals on semiconductors and insulators", "design": {"substrate": "Bi2O2Te", "film": "PtSi", "fit": 1}, "method": "One abrupt interface between two stoichiometric slabs in vacuum, at 0 K, with the film strained to the substrate. Indices are on the axes of each space group's standard setting. Each crystal was relaxed beforehand in r²SCAN+rVV10 in VASP. The learned potential PET-MAD ranked its faces and endings, and with D3 chose the arrangement, and but for magnetic metals and some other magnets set the film's thinning and inner displacements and each slab's far face, which DFT holds as they are. r²SCAN+rVV10 in our DFT code (PAW, 480 eV, dipole correction) relaxed up to 6 Å on each side of the interface, and the same atoms of each slab alone, for up to three pairs of endings. The values are those of the pair with the highest work of separation less the cost of its two cuts, which is the potential's less what the bare slabs gain in DFT. Band edges are those of the unstrained bulk crystals in HSE06, plus any spin–orbit shift, lined up by the atoms' potentials in each slab's middle, and followed to the interface along any field there. The spin–orbit shifts of Bi₂O₂Te are HSE06's own, on that build. They're how far the whole zone's edges move, against the mean potential, when the coupling is turned on.", "check_against_measurements": {"summary": "The barriers were compared with published measurements on 249 pairs, whatever face was measured and with a pair's two barriers related by its measured gap, and were 0.45 eV off for electrons and 0.53 for holes (root mean square), with the largest misses on wide gaps. Their differences between two substrates under one metal beat predicting none, though for electrons only narrowly without the gaps of over 5 eV, but those between two metals on one substrate didn't: they were 0.44 eV off against 0.38, though 70% of those measured at 0.2 eV or more had the right sign. The works were compared with those of 62 pairs, mostly from liquid drops on ceramics or glass and then raised by 28% (the median by which the solid metals' calculated surface energies exceed their liquids' measured surface tensions), and were 0.76 J/m² too high on average, most of all on nitrides, SiC and diamond, and their differences were worse than predicting none (1.04 against 0.54 J/m²). The dipole is unchecked. Where two metals' barriers were calculated to differ by 0.65 eV or more, the measured difference was typically a third of that, so a ranking of metals is the calculation's, and may not hold in real contacts. The 25 electron barriers that were calculated at 0.6 eV or less, with 1.5 eV or more for holes, were 0.5 eV too low on average. About a fifth of the library was added after this comparison: most of its magnets, ordered alloys and semimetals, every crystal of over 24 atoms, and those with Pr, Nd or a noble gas. Eleven electron barriers with those metals, seven of them Cr's, were then 0.77 eV off, or 0.43 without Cr on BN, which was 2.2 eV too low. Three more were stopped unfinished.", "properties": {"electron barrier": {"bar": "missed, with an error in a change of substrate of 0.63 eV, against a bar of 0.40 and 1.31 for predicting no change", "least_change_taken_as_resolved": "0.65 eV"}, "hole barrier": {"bar": "missed, with an error in a change of substrate of 0.80 eV, against a bar of 0.40 and 1.71 for predicting no change", "least_change_taken_as_resolved": "0.8 eV"}}, "failed": {"a barrier's change between two metals on one substrate": "an error of 0.44 eV, against a bar of 0.40 and 0.38 for predicting no change", "work of separation": "an error in a change of 1.04 J/m², against a bar of 0.45 and 0.54 for predicting no change"}}, "known_limit": "Against measurements of liquid metals on crystals with a gap, this method's works of separation did worse than predicting no change. They are those of ideal, clean faces, and can be many times the measured ones, above all on diamond, SiC and nitrides. Our DFT code often warns that a k-mesh, which is shifted off Γ, lacks the crystal's symmetry. For 107 bulk crystals with that warning, the HSE06 gaps were within 0.1 eV of VASP's. Its effect on the slabs is untested.", "warnings": ["Nothing tests how far the two crystals would react in time, or whether this interface could be grown. Other faces, endings or oxygen contents can give very different values."], "caution": "Some of these results are doubtful; see the notes after them.", "substrate": {"formula": "Bi2O2Te", "space_group": "I4/mmm", "lattice_lengths_A": [3.98, 3.98, 12.696], "face": "(112)", "cells_in_the_ending": 1, "outer_planes_before_relaxing": "Bi, O₂Te at 0.8 Å, Bi at 1.6 Å, Bi at 2.6 Å", "on_the_relaxed_bare_face": "each element's outermost atom lies at a depth of 0.0 Å for Bi, 0.3 Å for Te and 0.5 Å for O", "hse06_gap_eV": 0.1, "r2scan_rvv10_gap_without_spin_orbit_coupling_eV": 0.18, "spin_orbit_coupling_included": true, "bare_ionisation_energy_eV": 4.63, "bare_electron_affinity_eV": 4.53}, "film": {"formula": "PtSi", "space_group": "Pnma", "lattice_lengths_A": [5.611, 3.606, 5.932], "face": "(011)", "cells_in_the_ending": 1, "outer_planes_before_relaxing": "Si₂, Pt₂ at 0.9 Å, Pt₂ at 1.2 Å, Si₂ at 2.1 Å", "on_the_relaxed_bare_face": "each element's outermost atom lies at a depth of 0.0 Å for Si and 0.9 Å for Pt", "note": "The lattice lengths are the unstrained crystal's, and the bare levels the strained film's.", "bare_work_function_eV": 5.01}, "fit": "1 cell of PtSi(011) on 1 of Bi₂O₂Te(112), with [100] along [1-10], in 39.1 Å² and 77 atoms; the film is strained by +0.3% and +0.0% in the plane and −0.1% along its normal", "values": {"electron_barrier_eV": null, "hole_barrier_eV": null, "work_of_separation_J_per_m2": 1.64, "shortest_distance_across_A": 1.65, "interface_dipole_eV": null}, "standard_errors": {"electron_barrier_eV": null, "hole_barrier_eV": null, "interface_dipole_eV": null}, "definitions": {"electron_barrier_eV": "The substrate's conduction edge less the Fermi level.", "hole_barrier_eV": "The Fermi level less the substrate's valence edge.", "work_of_separation_J_per_m2": "The energy to part the interface into two relaxed slabs, with the film still strained.", "shortest_distance_across_A": "The shortest distance between an atom of the substrate and one of the film.", "interface_dipole_eV": "How far joining raises the film's levels against the substrate's, from where a common vacuum level puts them.", "standard_errors": "Rough allowances for tied endings, a field in a slab, charge in r²SCAN's bands or a semimetal's gap on the k-mesh. They aren't statistical, and leave out the method's own error."}, "search": ["the learned potential PET-MAD, with D3's dispersion, relaxed 32 placings, and has a work of separation of 1.74 J/m² for this one", "Bi₂O₂Te ends, before relaxing and in one cell of its face, in Bi, O₂Te at 0.8 Å, Bi at 1.6 Å, Bi at 2.6 Å", "PtSi ends, before relaxing and in one cell of its face, in Si₂, Pt₂ at 0.9 Å, Pt₂ at 1.2 Å, Si₂ at 2.1 Å"], "other_endings": [], "bonding": "shortest distance across 1.65 Å (Si–O, the film's atom first); contacts within 1.17 times their covalent radii and 0.7 Å of both atoms' shortest: Si–O 2.6 per nm² at 1.65 Å, Si–Te 2.6 per nm² at 2.56 Å, Pt–Bi 5.1 per nm² at 2.80–2.92 Å", "structure": {"cell_A": [[5.628, 0.0, 0.0], [0.0, 6.944, 0.0], [0.0, 0.0, 48.0]], "symbols": "Bi O O Te Bi Bi O O Te Bi Bi O O Te Bi Bi O O Te Bi Bi O O Te Bi Bi O O Te Bi Bi O O Te Bi Bi O O Te Bi Bi O O Te Bi Si Si Pt Pt Pt Pt Si Si Si Si Pt Pt Pt Pt Si Si Si Si Pt Pt Pt Pt Si Si Si Si Pt Pt Pt Pt Si Si", "substrate_atoms": 45, "positions_from_the_learned_potential_A": [[2.81, 0.49, 6.89], [4.14, 5.73, 7.32], [1.48, 5.73, 7.32], [5.62, 2.13, 7.14], [2.81, 4.11, 8.02], [5.63, 6.27, 8.85], [1.43, 4.5, 9.78], [4.2, 4.5, 9.78], [2.81, 1.05, 9.77], [5.63, 2.87, 10.51], [2.81, 5.06, 11.56], [4.22, 3.37, 12.35], [1.41, 3.37, 12.35], [0.0, 6.84, 12.35], [2.81, 1.68, 13.13], [0.0, 3.92, 14.13], [1.41, 2.23, 14.92], [4.22, 2.23, 14.92], [2.81, 5.7, 14.92], [5.63, 0.54, 15.71], [2.81, 2.78, 16.7], [4.22, 1.09, 17.49], [1.41, 1.09, 17.49], [0.0, 4.56, 17.49], [2.81, 6.34, 18.28], [0.0, 1.64, 19.27], [1.41, 6.89, 20.06], [4.22, 6.89, 20.06], [2.81, 3.42, 20.06], [5.63, 5.2, 20.85], [2.81, 0.5, 21.85], [4.22, 5.75, 22.64], [1.41, 5.75, 22.64], [0.0, 2.28, 22.64], [2.75, 4.06, 23.43], [5.58, 6.31, 24.34], [1.42, 4.56, 25.32], [4.21, 4.65, 25.16], [2.87, 1.09, 25.17], [5.45, 2.9, 25.86], [2.83, 5.14, 27.04], [4.14, 3.48, 27.54], [1.56, 3.62, 28.56], [5.61, 6.92, 27.71], [3.19, 1.83, 28.67], [3.8, 5.5, 41.11], [2.93, 2.03, 41.11], [1.96, 6.9, 40.31], [4.77, 3.43, 40.31], [2.0, 4.04, 40.08], [4.73, 0.57, 40.07], [0.17, 5.46, 39.35], [0.94, 1.99, 39.35], [3.74, 3.76, 38.19], [3.0, 0.29, 38.19], [1.97, 5.19, 37.33], [4.77, 1.71, 37.32], [1.94, 2.3, 37.07], [4.8, 5.77, 37.06], [0.14, 3.7, 36.19], [0.97, 0.23, 36.2], [3.76, 1.97, 35.13], [2.95, 5.45, 35.13], [1.97, 3.38, 34.27], [4.75, 6.85, 34.29], [1.95, 0.5, 34.02], [4.76, 3.97, 34.03], [0.15, 1.92, 33.16], [0.9, 5.38, 33.19], [3.82, 0.23, 32.02], [3.01, 3.72, 32.0], [1.94, 1.65, 31.33], [4.88, 5.1, 31.23], [2.02, 5.76, 31.12], [4.8, 2.26, 30.94], [0.21, 0.16, 30.23], [0.97, 3.7, 30.1]], "relaxed_positions_A": [[2.81, 0.49, 6.89], [4.14, 5.73, 7.32], [1.48, 5.73, 7.32], [5.62, 2.13, 7.14], [2.81, 4.11, 8.02], [5.63, 6.27, 8.85], [1.43, 4.5, 9.78], [4.2, 4.5, 9.78], [2.81, 1.05, 9.77], [5.63, 2.87, 10.51], [2.81, 5.06, 11.56], [4.22, 3.37, 12.35], [1.41, 3.37, 12.35], [0.0, 6.84, 12.35], [2.81, 1.68, 13.13], [0.0, 3.92, 14.13], [1.41, 2.23, 14.92], [4.22, 2.23, 14.92], [2.81, 5.7, 14.92], [5.63, 0.54, 15.71], [2.81, 2.78, 16.7], [4.22, 1.09, 17.49], [1.41, 1.09, 17.49], [0.0, 4.56, 17.49], [2.81, 6.34, 18.28], [0.0, 1.64, 19.27], [1.41, 6.89, 20.06], [4.22, 6.89, 20.06], [2.81, 3.42, 20.06], [5.63, 5.2, 20.85], [2.81, 0.5, 21.85], [4.22, 5.75, 22.64], [1.41, 5.75, 22.64], [0.0, 2.28, 22.64], [2.75, 4.07, 23.48], [5.58, 6.32, 24.35], [1.44, 4.59, 25.3], [4.22, 4.66, 25.16], [2.88, 1.1, 25.15], [5.45, 2.93, 25.94], [2.83, 5.21, 27.07], [4.08, 3.5, 27.54], [1.52, 3.61, 28.58], [5.56, 6.91, 27.7], [3.18, 1.84, 28.7], [3.8, 5.55, 41.16], [2.94, 2.08, 41.16], [1.96, 6.95, 40.36], [4.77, 3.48, 40.35], [2.0, 4.1, 40.13], [4.73, 0.63, 40.12], [0.17, 5.52, 39.39], [0.94, 2.05, 39.39], [3.74, 3.82, 38.24], [3.0, 0.35, 38.24], [1.97, 5.24, 37.38], [4.77, 1.77, 37.37], [1.94, 2.36, 37.12], [4.8, 5.82, 37.11], [0.14, 3.76, 36.24], [0.97, 0.29, 36.24], [3.75, 1.99, 35.18], [2.96, 5.46, 35.17], [1.98, 3.4, 34.32], [4.72, 6.88, 34.32], [1.92, 0.5, 34.04], [4.78, 3.99, 34.05], [0.15, 1.94, 33.18], [0.91, 5.4, 33.22], [3.79, 0.22, 32.04], [2.99, 3.71, 32.03], [1.94, 1.65, 31.34], [4.85, 5.11, 31.28], [1.99, 5.74, 31.12], [4.8, 2.25, 30.95], [0.2, 0.16, 30.23], [0.96, 3.69, 30.12]], "largest_force_eV_per_A": 0.013}, "notes_on_the_results": {"warnings": ["Spin–orbit coupling may close or invert Bi₂O₂Te's gap, so its edges may be out by a few tenths of an eV.", "The Fermi level has reached r²SCAN's own conduction band, whose carriers hold it back, so the barriers are less sure. The edges are read just behind the relaxed atoms.", "The comparison with measurements had no search of the whole zone, and took every spin–orbit shift from r²SCAN, so it doesn't test how the edges of Bi₂O₂Te are found here."], "why_null": "Values of electron_barrier_eV, hole_barrier_eV and interface_dipole_eV that aren't known to be sound are left out."}, "run_times": ["structure search with the learned potential PET-MAD and D3 (77 atoms): 171 s on 16 vCPUs (Intel Xeon).", "r²SCAN+rVV10 potentials and edges of a bulk crystal in our DFT code (5 atoms): 5 s on 16 vCPUs (Intel Xeon).", "HSE06 band edges of a bulk crystal in our DFT code (5 atoms): 6 s on 16 vCPUs (AMD EPYC).", "r²SCAN+rVV10 relaxation of a slab in our DFT code, 3 runs (32 to 77 atoms): 28 to 152 s each on 16 vCPUs (AMD EPYC).", "r²SCAN+rVV10 single point of a slab in our DFT code, 3 runs (32 to 77 atoms): 25 to 157 s each on 16 vCPUs (AMD EPYC).", "HSE06 band edges of Bi₂O₂Te, at listed points and over the zone, in our DFT code (5 atoms): 12 s on 16 vCPUs (AMD EPYC).", "HSE06 band edges of Bi₂O₂Te over the zone, without and with spin–orbit coupling, each started from r²SCAN, in our DFT code (5 atoms): 234 s on 16 vCPUs (Intel Xeon)."]}